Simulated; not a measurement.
{"property": "nucleation of a metal on a surface: a small cluster", "metal": "Ta", "atoms": 3, "substrate": "4H-SiC(0001), with one H on each top Si atom", "series": ["Ta clusters on 4H-SiC(0001), with one H on each top Si atom, by the number of atoms", "Clusters of 3 atoms on 4H-SiC(0001), with one H on each top Si atom, by the metal", "Clusters of 3 Ta atoms, by the substrate"], "slab": "The slab was cut from the bulk crystal, with 4 bilayers and an H-capped back. The lowest bilayer and its H are held. Its cell has 120 atoms. It ends on a hexagonally stacked bilayer, which is one of this polytype's two sorts of terrace.", "method": "Plane-wave PAW DFT, with a dipole correction, a 2×2 k-mesh and 0.03 eV of Gaussian smearing, from which the energies are extrapolated to none. r²SCAN+rVV10 (cutoff 510 eV) chose the structures. PBEsol (510 eV) and rev-vdW-DF2 (510 eV) relaxed those again wherever they give a value, with no wider search. All are on r²SCAN+rVV10's lattice. In the DFT code each final energy had a search for lower electronic states with collinear spins, which doesn't try every magnetic order. There is no spin–orbit, zero-point or thermal term, and no vibrations were calculated. The free atom is in each method's lowest state, which needn't be the real atom's.", "search": "The learned potentials PET-MAD-S v1.6.0 and PET-OMat-S v1.0.0 (with D3) and a third one relaxed 530 random, grown and altered starts, and any that split or came within 4.3 Å of its periodic image was dropped. r²SCAN+rVV10 at 450 eV on a 1×1 k-mesh shifted off Γ began to relax 8 of their low structures, and went on with 1, of which 1 had the full settings. A potential also chose some of the relaxations' steps, but every structure here ends on DFT's own forces (at most 0.06 eV/Å, or 0.08 in the other relaxed methods).", "definitions": "On the learned potentials most of this metal's clusters break bonds of this surface, so flat and heaped ones aren't compared. The energies are of the lowest structure that was met by relaxing clusters onto the surface, and include any reaction, so the binding against free atoms is only a lower bound. A positive binding is a gain.", "known_errors": "This method missed our own marks against measurements. In r²SCAN+rVV10, dimers' binding on metals had a median error of 47% (0.09 eV; always guessing the measured median gives 34%), too strong in 6 of 14, with the right sign in 10 of 11 changes over 0.1 eV. Lone atoms' binding, nearly all on metals, had a median error of 26% (0.53 eV; always guessing the measured median gives 15%), too strong in 21 of 26, with the right sign in 48 of 62 changes over 0.1 eV. Whether the flat cluster of six is the lower gave the observed wetting in 50 of 59 pairs, and wrongly said 'wets' in 9 and 'does not wet' in 0, while guessing that metals alone are wetted gets 50. No nitride, silica or passivated face was among these. A search of twice the effort from another seed, on 5 random pairs of this sort, ended over 0.1 eV lower for 3 of 10 structures and as much higher for 1 (by at most 0.6 eV, or 4% of that one's binding against free atoms).", "doubts": ["Some of these results are doubtful; see the notes after them."], "energies_eV": {"binding per atom, against lone adatoms": {"r²SCAN+rVV10": 1.89, "PBEsol": 1.9, "rev-vdW-DF2": 1.91}, "energy per atom over the bulk metal": {"r²SCAN+rVV10": 2.66, "PBEsol": 2.46, "rev-vdW-DF2": 2.6}, "binding per atom, against free atoms": {"r²SCAN+rVV10": 5.64, "PBEsol": 6.47, "rev-vdW-DF2": 5.66}}, "agreement_on_the_sign": {"binding per atom, against lone adatoms": "all 3 methods agree"}, "structures_in_r²SCAN+rVV10": {"surface_cell_ang": [[10.65, 0.0], [-5.33, 9.22]], "lowest": {"shape": "planar", "distances_between_neighbours_ang": [2.61, 2.67, 2.7], "each_atom's_nearest_in_the_slab_ang": ["H 1.78, H 1.91, H 1.99, H 2.04, Si 2.60, Si 2.62, C 2.62, Si 2.88", "H 1.86, H 1.90, H 2.04, H 2.05, Si 2.60, C 2.93", "H 1.91, H 1.95, C 2.47, Si 2.50, Si 2.57, Si 2.60"], "heights_over_the_clean_slab's_highest_atom_but_H_ang": [2.0, 2.19, 1.85], "slab_bonds_parted": {"H–Si": 4}, "largest_move_of_a_slab_atom_but_H_ang": 0.13, "bader_charge_e": 3.49, "atoms'_Hirshfeld_moments_muB": [0.0, 0.7, 0.0], "moment_of_the_cell_muB": 1.0, "highest_filled_and_lowest_empty_level_on_the_mesh_from_the_vacuum_eV": [-4.67, -3.77], "binding_within_the_cluster_lifted_off_and_frozen_eV": 8.5, "binding_of_that_frozen_cluster_to_the_slab_eV": 8.42, "distance_to_its_periodic_image_ang": 8.4, "atoms_from_its_middle_ang": ["Ta -0.80 1.34 -0.01", "Ta 1.52 -0.02 0.17", "Ta -0.72 -1.32 -0.16"], "nearest_slab_atoms_ang": ["H -1.36 1.99 1.55", "H 0.81 1.38 1.15", "H 0.71 -1.43 1.16", "H -1.70 -0.07 0.90", "H 2.82 -1.43 -0.52", "H 0.00 3.15 -0.52", "H 2.80 1.42 -0.51", "C -0.76 -1.50 -2.62", "Si 0.19 0.04 -2.05", "Si -2.57 -1.49 -1.93", "Si -2.58 1.55 -1.90", "Si 0.13 -3.05 -1.91", "C -0.76 1.57 -2.62", "Si 0.12 3.11 -2.08", "C 1.94 0.02 -2.72", "Si 2.77 -1.52 -2.10", "Si 2.77 1.55 -2.08"]}}, "lone_adatom": {"binding_against_the_free_atom_eV": {"r²SCAN+rVV10": 3.75, "PBEsol": 4.57, "rev-vdW-DF2": 3.75}, "in_r²SCAN+rVV10": {"each_atom's_nearest_in_the_slab_ang": ["H 1.75, H 1.80, H 1.87, Si 2.50, C 2.52, Si 2.52, Si 2.70"], "heights_over_the_clean_slab's_highest_atom_but_H_ang": [1.87], "slab_bonds_parted": {"H–Si": 2}, "largest_move_of_a_slab_atom_but_H_ang": 0.06, "bader_charge_e": 1.37, "atoms'_Hirshfeld_moments_muB": [0.8], "moment_of_the_cell_muB": 1.0, "highest_filled_and_lowest_empty_level_on_the_mesh_from_the_vacuum_eV": [-5.25, -3.67]}}, "free_atom's_unpaired_electrons": {"r²SCAN+rVV10": 3.0, "PBEsol": 3.0, "rev-vdW-DF2": 3.0, "HSE06+D3(BJ)": 3.0}, "bulk_metal_cohesive_energy_eV": {"r²SCAN+rVV10": 8.3, "PBEsol": 8.93, "rev-vdW-DF2": 8.26}, "clean_slab_in_r²SCAN+rVV10": {"band_edges_from_the_vacuum_on_a_3x3_mesh_through_Gamma_eV": [-6.13, -3.29]}, "other_runs": "Those of the lone adatom, the clean slab and the other references are in this pair's record of two atoms, and each smaller cluster's in its own.", "notes_on_the_results": {"doubts": ["On the learned potentials, bonds of the slab parted under 94% of the clusters of four that were let down on it. Such structures are many, so a lower one may well have been missed, for the lone adatom too."]}, "run_times": ["relaxations with a learned potential, and not DFT, 2 runs (123 atoms): 12 to 32 s each on one shared H100.", "search for a cluster's structures on the learned potential PET-MAD-S v1.6.0 (123 atoms): 1,455 s on 8 vCPUs (Intel Xeon).", "search for a cluster's structures on the learned potential PET-OMat-S v1.0.0 (123 atoms): 1,721 s on 8 vCPUs (AMD EPYC).", "r²SCAN+rVV10 points of a first look at a cluster, in the DFT code, 5 runs (123 atoms): 88 to 169 s each on 8 vCPUs (AMD EPYC).", "r²SCAN+rVV10 points of a first look at a cluster (first steps chosen on PET-MAD-S v1.6.0, corrected to them), in the DFT code, 2 runs (123 atoms): 131 to 172 s each on 8 vCPUs (AMD EPYC).", "r²SCAN+rVV10 points of a first look at a cluster (first steps chosen on PET-OMat-S v1.0.0, corrected to them), in the DFT code (123 atoms): 130 s on 8 vCPUs (AMD EPYC).", "r²SCAN+rVV10 points that relax a cluster, in the DFT code (123 atoms): 52 s on 8 vCPUs (AMD EPYC).", "r²SCAN+rVV10 points that relax a cluster, with the search for lower states, in the DFT code (123 atoms): 161 s on 16 vCPUs (AMD EPYC).", "PBEsol points that relax a cluster, with the search for lower states, in the DFT code (123 atoms): 122 s on 16 vCPUs (AMD EPYC).", "rev-vdW-DF2 points that relax a cluster, with the search for lower states, in the DFT code (123 atoms): 152 s on 16 vCPUs (AMD EPYC).", "r²SCAN+rVV10 single points of a cluster lifted off its slab, with the search for lower states, in the DFT code (3 atoms): 77 s on 8 vCPUs (AMD EPYC)."]}